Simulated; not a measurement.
{"series": "Interstitial He at the dislocations of W", "what_changes": "the dislocation", "about": "These values are gathered from the members' own records, and the series may have further members that aren't given here. A pair of members is compared in the methods that have both. The methods disagree on it if two put it in opposite orders, each by more than any stated margin, and it's otherwise too close to tell if one is within that margin. Signs are counted likewise. A percentage is null where the mean size is within the margin. Agreement between methods doesn't show that they're right.", "quantities": [{"quantity": "the binding energy at the best place found, in eV (positive for attraction)", "methods_and_checks": ["Plane-wave PAW DFT, on periodic arrays of dislocations 1 to 4 nm apart. PBEsol relaxed the structures, or RPBE those of Fe, Co and Ni, and the other methods are single points. This kind of calculation narrowly missed its check against measurements. r²SCAN gave 9 of 13 bindings within a factor of 1.5 (median error 18%), while H in Al, N in Fe, O in Ta and Ag in Al were 36 to 70% too weak. Differences between like cases had 13 of 16 signs right, but a median error of 53%, where 50% was allowed. That covers only the hosts Al, Fe, Ni, Cu, Ag, Ta and W."], "members": [{"member": "1/2⟨111⟩ 71° mixed dislocation", "PBEsol": 2.95, "r²SCAN": 3.07, "RPBE": 3.04}, {"member": "1/2⟨111⟩ edge dislocation", "PBEsol": 3.02, "r²SCAN": 3.16, "RPBE": 3.14}, {"member": "1/2⟨111⟩ screw dislocation", "PBEsol": 1.36, "r²SCAN": 1.34, "RPBE": 1.36}, {"member": "⟨100⟩ edge dislocation", "PBEsol": 3.79, "r²SCAN": 3.99, "RPBE": 3.88}], "agreement": {"margin": 0.03, "all methods": {"on_each_member's_sign": {"agree": 4, "disagree": 0}, "on_each_pair's_order": {"agree": 6, "disagree": 0}}, "r²SCAN against PBEsol": {"on_each_member's_sign": {"agree": 4, "disagree": 0}, "on_each_pair's_order": {"agree": 6, "disagree": 0}, "mean_difference": 0.11, "mean_absolute_difference_as_percent_of_the_mean_size": 4.3, "mean_absolute_difference_in_changes_between_members_as_percent_of_their_mean_size": 9.2}, "RPBE against PBEsol": {"on_each_member's_sign": {"agree": 4, "disagree": 0}, "on_each_pair's_order": {"agree": 6, "disagree": 0}, "mean_difference": 0.075, "mean_absolute_difference_as_percent_of_the_mean_size": 2.7, "mean_absolute_difference_in_changes_between_members_as_percent_of_their_mean_size": 4.9}}}]}